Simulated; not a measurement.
{"formula": "HfCrSi", "space_group": "P4/nmm", "property": "plasma frequency and Fermi velocity", "method": {"name": "r²SCAN", "program": "The DFT code and BoltzTraP2 26.3.1", "known_error": "In our tests on 28 metals, its plasma frequencies missed the measured ones by 13% in the median and were mostly too high, most of all in the magnets Fe and FeSn, at 1.7 and 2.6 times the measured."}, "notes": ["BoltzTraP2 interpolated the bands from 300 irreducible k-points. The sums over the Fermi surface are at 300 K, without spin–orbit coupling. The plasma frequency is Drude's, unscreened. All electrons are taken to have one mean free path λ, which isn't calculated. Correlations that make electrons heavier are left out.", "These are the figures of the magnetic order that is given, and can change much with that order.", "The remaining notes are on the crystal's structure and ground state.", "r²SCAN can give a metal moments that are too large, or that the real one lacks, and can choose the wrong order.", "r²SCAN's large moments on Cr made several metals' volumes over 5% too large in our tests."], "values": {"plasma_frequency_eV": 3.39, "rms_fermi_velocity_1e5_m_per_s": 4.26, "resistivity_times_mean_free_path_1e-16_ohm_m2": 19.2, "lowest_plasma_frequency_eV": 1.98, "highest_plasma_frequency_eV": 3.91, "resistivity_times_mean_free_path_along_best_axis_1e-16_ohm_m2": 14.5, "resistivity_times_mean_free_path_along_worst_axis_1e-16_ohm_m2": 52.2}, "structure": {"origin_choice": 2, "cell": {"a": 3.709, "c": 6.986}, "sites": [["Hf", "2c", 0.25, 0.25, 0.3554], ["Cr", "2a", 0.75, 0.25, 0], ["Si", "2c", 0.25, 0.25, 0.7501]], "relaxed_in": "r²SCAN", "starting_structure": "a guess, made by putting other elements into another crystal's structure, and relaxing or resizing it with learned potentials"}, "ground_state": {"method": "r²SCAN", "program": "dft", "energy_above_hull_meV_per_atom": 0, "magnetic_order": "antiferromagnetic"}, "notes_on_the_results": {"notes": ["The plasma frequency is 3.91 eV in the ab plane and 1.98 along c, with a root mean square of 3.39. On their own k-mesh, these sums have 0.39 states per eV and atom at the Fermi level.", "The resistivity times λ is 14.5 × 10⁻¹⁶ Ω m² in the ab plane and 52.2 along c, with a harmonic mean of 19.2."]}, "run_times": {"this_property": ["r²SCAN single point with band energies, 5 runs (12 atoms, 484 k-points, spin-polarised): from 14 s (bands at 128 k-points) to 2.3 min (bands at 320 k-points) on 16 vCPUs, summing to 5.0 min.", "BoltzTraP2, band interpolation and Boltzmann transport, 3 runs (12 atoms, 18 bands): from 4 s (56 irreducible k-points) to 5 s (300 irreducible k-points) on 4 vCPUs (Intel Xeon), summing to 13 s.", "Together these used 80 vCPU-minutes."]}}